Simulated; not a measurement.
{"material": "Pm-3m LaPd₃(111) on P-3c1 Mg₄Nb₂O₉(0001)", "family": "metals on semiconductors and insulators", "design": {"substrate": "Mg4Nb2O9", "film": "LaPd3", "fit": 1}, "method": "One abrupt interface between two stoichiometric slabs in vacuum, at 0 K, with the film strained to the substrate. Indices are on the axes of each space group's standard setting. Each crystal was relaxed beforehand in r²SCAN+rVV10 in VASP. The learned potential PET-MAD ranked its faces and endings, and with D3 chose the arrangement, and but for magnetic metals and some other magnets set the film's thinning and inner displacements and each slab's far face, which DFT holds as they are. r²SCAN+rVV10 in our DFT code (PAW, 480 eV, dipole correction) relaxed up to 6 Å on each side of the interface, and the same atoms of each slab alone, for up to three pairs of endings. The values are those of the pair with the highest work of separation less the cost of its two cuts, which is the potential's less what the bare slabs gain in DFT. Band edges are those of the unstrained bulk crystals in HSE06, plus any spin–orbit shift from r²SCAN in VASP, lined up by the atoms' potentials in each slab's middle, and followed to the interface along any field there.", "check_against_measurements": {"summary": "The barriers were compared with published measurements on 249 pairs, whatever face was measured and with a pair's two barriers related by its measured gap, and were 0.45 eV off for electrons and 0.53 for holes (root mean square), with the largest misses on wide gaps. Their differences between two substrates under one metal beat predicting none, though for electrons only narrowly without the gaps of over 5 eV, but those between two metals on one substrate didn't: they were 0.44 eV off against 0.38, though 70% of those measured at 0.2 eV or more had the right sign. The works were compared with those of 62 pairs, mostly from liquid drops on ceramics or glass and then raised by 28% (the median by which the solid metals' calculated surface energies exceed their liquids' measured surface tensions), and were 0.76 J/m² too high on average, most of all on nitrides, SiC and diamond, and their differences were worse than predicting none (1.04 against 0.54 J/m²). The dipole is unchecked. Where two metals' barriers were calculated to differ by 0.65 eV or more, the measured difference was typically a third of that, so a ranking of metals is the calculation's, and may not hold in real contacts. The 25 electron barriers that were calculated at 0.6 eV or less, with 1.5 eV or more for holes, were 0.5 eV too low on average. About a fifth of the library was added after this comparison: most of its magnets, ordered alloys and semimetals, every crystal of over 24 atoms, and those with Pr, Nd or a noble gas. Eleven electron barriers with those metals, seven of them Cr's, were then 0.77 eV off, or 0.43 without Cr on BN, which was 2.2 eV too low. Three more were stopped unfinished.", "properties": {"electron barrier": {"bar": "missed, with an error in a change of substrate of 0.63 eV, against a bar of 0.40 and 1.31 for predicting no change", "least_change_taken_as_resolved": "0.65 eV"}, "hole barrier": {"bar": "missed, with an error in a change of substrate of 0.80 eV, against a bar of 0.40 and 1.71 for predicting no change", "least_change_taken_as_resolved": "0.8 eV"}}, "failed": {"a barrier's change between two metals on one substrate": "an error of 0.44 eV, against a bar of 0.40 and 0.38 for predicting no change", "work of separation": "an error in a change of 1.04 J/m², against a bar of 0.45 and 0.54 for predicting no change"}}, "known_limit": "Against measurements of liquid metals on crystals with a gap, this method's works of separation did worse than predicting no change. They are those of ideal, clean faces, and can be many times the measured ones, above all on diamond, SiC and nitrides.", "warnings": ["Only those faces of Mg₄Nb₂O₉ that have small cells were tried, so it may have one of lower energy.", "Nothing tests how far the two crystals would react in time, or whether this interface could be grown. Other faces, endings or oxygen contents can give very different values."], "caution": "Some of these results are doubtful; see the notes after them.", "substrate": {"formula": "Mg4Nb2O9", "space_group": "P-3c1", "lattice_lengths_A": [5.138, 5.138, 13.939], "face": "(0001)", "cells_in_the_ending": 1, "outer_planes_before_relaxing": "Mg, O₃ at 0.9 Å, Nb at 1.7 Å, Mg at 2.4 Å", "on_the_relaxed_bare_face": "each element's outermost atom lies at a depth of 0.0 Å for Mg, 0.4 Å for O and 1.2 Å for Nb", "hse06_gap_eV": 5.25, "r2scan_rvv10_gap_without_spin_orbit_coupling_eV": 4.14, "spin_orbit_coupling_included": true, "bare_ionisation_energy_eV": 6.89, "bare_electron_affinity_eV": 1.64}, "film": {"formula": "LaPd3", "space_group": "Pm-3m", "lattice_lengths_A": [4.184, 4.184, 4.184], "face": "(111)", "cells_in_the_ending": 1, "outer_planes_before_relaxing": "LaPd₃, LaPd₃ at 2.4 Å", "on_the_relaxed_bare_face": "each element's outermost atom lies at a depth of 0.0 Å for La and 0.3 Å for Pd", "note": "The lattice lengths are the unstrained crystal's, and the bare levels the strained film's.", "bare_work_function_eV": 3.69}, "fit": "3 cells of LaPd₃(111) on 4 of Mg₄Nb₂O₉(0001), with [11-2] along [11-20], in 91.4 Å² and 240 atoms; the film is strained by +0.3% and +0.3% in the plane and −0.1% along its normal", "values": {"electron_barrier_eV": 0.9, "hole_barrier_eV": 4.34, "work_of_separation_J_per_m2": 1.26, "shortest_distance_across_A": 2.5, "interface_dipole_eV": 1.15}, "standard_errors": {}, "definitions": {"electron_barrier_eV": "The substrate's conduction edge less the Fermi level.", "hole_barrier_eV": "The Fermi level less the substrate's valence edge.", "work_of_separation_J_per_m2": "The energy to part the interface into two relaxed slabs, with the film still strained.", "shortest_distance_across_A": "The shortest distance between an atom of the substrate and one of the film.", "interface_dipole_eV": "How far joining raises the film's levels against the substrate's, from where a common vacuum level puts them."}, "search": ["the learned potential PET-MAD, with D3's dispersion, relaxed 32 placings, and has a work of separation of 1.45 J/m² for this one", "Mg₄Nb₂O₉ ends, before relaxing and in one cell of its face, in Mg, O₃ at 0.9 Å, Nb at 1.7 Å, Mg at 2.4 Å", "LaPd₃ ends, before relaxing and in one cell of its face, in LaPd₃, LaPd₃ at 2.4 Å"], "other_endings": [], "bonding": "shortest distance across 2.50 Å (Pd–Mg, the film's atom first); contacts within 1.17 times their covalent radii and 0.7 Å of both atoms' shortest: Pd–Mg 3.3 per nm² at 2.50 Å, La–O 9.8 per nm² at 2.73–3.16 Å, La–Mg 1.1 per nm² at 3.23 Å, La–Nb 1.1 per nm² at 3.56 Å", "structure": {"cell_A": [[10.276, 0.0, 0.0], [-5.138, 8.899, 0.0], [0.0, 0.0, 44.8]], "symbols": "Mg O O O Nb Mg O O O Mg Nb O O O Mg Mg O O O Nb Mg O O O Mg Nb O O O Mg Mg O O O Nb Mg O O O Mg Nb O O O Mg Mg O O O Nb Mg O O O Mg Nb O O O Mg Mg O O O Nb Mg O O O Mg Nb O O O Mg Mg O O O Nb Mg O O O Mg Nb O O O Mg Mg O O O Nb Mg O O O Mg Nb O O O Mg Mg O O O Nb Mg O O O Mg Nb O O O Mg Mg O O O Nb Mg O O O Mg Nb O O O Mg Mg O O O Nb Mg O O O Mg Nb O O O Mg Mg O O O Nb Mg O O O Mg Nb O O O Mg Mg O O O Nb Mg O O O Mg Nb O O O Mg La Pd Pd Pd La Pd Pd Pd La Pd Pd Pd La Pd Pd Pd La Pd Pd Pd La Pd Pd Pd La Pd Pd Pd La Pd Pd Pd La Pd Pd Pd La Pd Pd Pd La Pd Pd Pd La Pd Pd Pd La Pd Pd Pd La Pd Pd Pd La Pd Pd Pd", "substrate_atoms": 180, "positions_from_the_learned_potential_A": [[-0.0, 2.96, 6.63], [4.18, 1.39, 6.98], [1.68, 0.13, 6.98], [1.84, 2.92, 6.98], [5.14, 8.9, 7.79], [2.57, 1.48, 8.36], [-1.81, 3.15, 9.29], [0.74, 1.3, 9.29], [-1.51, 8.89, 9.29], [-0.0, 2.97, 10.16], [5.14, 8.9, 10.8], [1.6, 3.03, 11.61], [-0.85, 4.32, 11.61], [-0.75, 1.55, 11.61], [2.57, 1.48, 12.56], [-0.0, 2.97, 13.02], [0.97, 1.42, 13.97], [3.42, 0.13, 13.97], [3.32, 2.9, 13.97], [0.0, 0.0, 14.77], [2.57, 1.48, 15.46], [-0.75, 1.29, 16.27], [1.82, 3.16, 16.27], [1.49, 0.0, 16.27], [-0.0, 2.97, 17.09], [0.0, 0.0, 17.78], [-1.6, 3.03, 18.58], [0.85, 4.32, 18.58], [0.75, 1.55, 18.58], [2.57, 1.48, 19.53], [-0.0, 2.97, 19.99], [4.17, 1.42, 20.94], [1.72, 0.13, 20.94], [1.82, 2.9, 20.94], [-5.14, 8.9, 21.7], [2.55, 1.48, 22.43], [8.44, 3.16, 23.3], [0.73, 1.32, 23.22], [3.65, 0.01, 23.3], [0.02, 2.96, 24.2], [10.27, 0.01, 24.69], [1.67, 3.01, 25.45], [-0.86, 4.47, 25.59], [-0.7, 1.5, 25.59], [2.52, 1.45, 26.23], [-2.57, 7.41, 6.63], [1.61, 5.84, 6.98], [-0.89, 4.58, 6.98], [-0.73, 7.37, 6.98], [7.71, 4.45, 7.79], [-0.0, 5.93, 8.36], [-4.38, 7.6, 9.29], [-1.83, 5.75, 9.29], [1.06, 4.44, 9.29], [-2.57, 7.42, 10.16], [7.71, 4.45, 10.8], [-0.97, 7.48, 11.61], [-3.42, 8.77, 11.61], [-3.32, 6.0, 11.61], [-0.0, 5.93, 12.56], [-2.57, 7.42, 13.02], [-1.6, 5.87, 13.97], [0.85, 4.58, 13.97], [0.75, 7.35, 13.97], [-2.57, 4.45, 14.77], [-0.0, 5.93, 15.46], [6.96, 5.74, 16.27], [-0.75, 7.61, 16.27], [-1.08, 4.45, 16.27], [-2.57, 7.42, 17.09], [-2.57, 4.45, 17.78], [-4.17, 7.48, 18.58], [-1.72, 8.77, 18.58], [-1.82, 6.0, 18.58], [-0.0, 5.93, 19.53], [-2.57, 7.42, 19.99], [1.6, 5.87, 20.94], [-0.85, 4.58, 20.94], [-0.75, 7.35, 20.94], [7.69, 4.44, 21.76], [-0.0, 5.93, 22.14], [-4.37, 7.61, 23.22], [-1.69, 5.77, 23.31], [0.99, 4.56, 23.31], [-2.59, 7.41, 24.2], [7.7, 4.42, 24.82], [-0.84, 7.41, 25.59], [-3.49, 8.76, 25.58], [-3.38, 5.96, 25.44], [0.0, 5.94, 24.57], [5.14, 2.96, 6.63], [9.32, 1.39, 6.98], [6.82, 0.13, 6.98], [6.98, 2.92, 6.98], [-0.0, 8.9, 7.79], [7.71, 1.48, 8.36], [3.32, 3.15, 9.29], [5.88, 1.3, 9.29], [3.63, 8.89, 9.29], [5.14, 2.97, 10.16], [0.0, 8.9, 10.8], [6.74, 3.03, 11.61], [4.28, 4.32, 11.61], [4.39, 1.55, 11.61], [7.71, 1.48, 12.56], [5.14, 2.97, 13.02], [6.11, 1.42, 13.97], [8.56, 0.13, 13.97], [8.45, 2.9, 13.97], [5.14, 0.0, 14.77], [7.71, 1.48, 15.46], [4.39, 1.29, 16.27], [6.96, 3.16, 16.27], [6.63, 0.0, 16.27], [5.14, 2.97, 17.09], [5.14, 0.0, 17.78], [3.54, 3.03, 18.58], [5.99, 4.32, 18.58], [5.88, 1.55, 18.58], [7.71, 1.48, 19.53], [5.14, 2.97, 19.99], [9.31, 1.42, 20.94], [6.85, 0.13, 20.94], [6.96, 2.9, 20.94], [5.14, 0.02, 21.76], [7.72, 1.47, 22.43], [3.3, 3.18, 23.24], [5.87, 1.27, 23.24], [3.64, 8.88, 23.23], [5.14, 2.97, 24.12], [5.11, 0.03, 24.82], [6.72, 3.02, 25.62], [4.31, 4.32, 25.62], [4.38, 1.58, 25.62], [7.76, 1.47, 26.23], [2.57, 7.41, 6.63], [6.75, 5.84, 6.98], [4.25, 4.58, 6.98], [4.41, 7.37, 6.98], [2.57, 4.45, 7.79], [5.14, 5.93, 8.36], [0.76, 7.6, 9.29], [3.31, 5.75, 9.29], [6.2, 4.44, 9.29], [2.57, 7.42, 10.16], [2.57, 4.45, 10.8], [4.17, 7.48, 11.61], [1.72, 8.77, 11.61], [1.82, 6.0, 11.61], [5.14, 5.93, 12.56], [2.57, 7.42, 13.02], [3.54, 5.87, 13.97], [5.99, 4.58, 13.97], [5.88, 7.35, 13.97], [2.57, 4.45, 14.77], [5.14, 5.93, 15.46], [1.82, 5.74, 16.27], [4.39, 7.61, 16.27], [4.06, 4.45, 16.27], [2.57, 7.42, 17.09], [2.57, 4.45, 17.78], [0.97, 7.48, 18.58], [3.42, 8.77, 18.58], [3.32, 6.0, 18.58], [5.14, 5.93, 19.53], [2.57, 7.42, 19.99], [6.74, 5.87, 20.94], [4.28, 4.58, 20.94], [4.39, 7.35, 20.94], [2.58, 4.44, 21.76], [5.14, 5.95, 22.43], [0.69, 7.48, 23.31], [3.32, 5.74, 23.3], [6.24, 4.46, 23.24], [2.57, 7.44, 24.21], [2.61, 4.46, 24.82], [4.19, 7.55, 25.6], [1.71, 8.85, 25.45], [1.7, 5.93, 25.59], [5.13, 5.99, 26.23], [8.53, 2.97, 38.17], [5.97, 7.39, 37.94], [5.97, 4.47, 37.95], [-1.77, 5.93, 37.94], [-0.04, 5.93, 35.63], [7.69, 4.41, 35.64], [-2.58, 7.45, 35.64], [-0.07, 2.96, 35.64], [6.82, 5.93, 33.23], [9.39, 1.48, 33.23], [-0.89, 4.44, 33.23], [6.82, 2.96, 33.23], [8.54, 3.0, 30.85], [5.96, 7.47, 30.88], [5.95, 4.36, 30.87], [-1.69, 5.93, 30.78], [-0.04, 5.94, 27.75], [7.65, 4.45, 28.54], [7.6, 1.39, 28.72], [-0.0, 2.97, 28.53], [3.39, 5.94, 38.17], [5.97, 1.46, 37.94], [0.83, 7.43, 37.95], [3.36, 8.9, 37.94], [5.1, 8.9, 35.63], [2.55, 7.38, 35.64], [7.69, 1.52, 35.64], [5.07, 5.93, 35.64], [1.68, 8.89, 33.23], [4.25, 4.44, 33.23], [4.25, 7.41, 33.23], [1.68, 5.93, 33.23], [3.35, 5.92, 30.85], [5.9, 1.53, 30.87], [0.8, 7.36, 30.78], [3.46, 8.86, 30.88], [10.25, 0.0, 28.22], [2.53, 7.44, 28.53], [2.55, 4.43, 28.54], [5.22, 5.91, 28.72], [3.39, 0.01, 38.17], [0.83, 4.43, 37.94], [0.83, 1.5, 37.95], [3.36, 2.97, 37.94], [5.1, 2.96, 35.63], [2.55, 1.45, 35.64], [2.55, 4.48, 35.64], [-0.07, 8.9, 35.64], [1.68, 2.96, 33.23], [-0.89, 7.41, 33.23], [4.25, 1.48, 33.23], [-3.46, 8.89, 33.23], [-1.72, 8.87, 30.85], [0.79, 4.49, 30.78], [0.77, 1.45, 30.88], [3.47, 3.0, 30.87], [5.12, 2.97, 27.81], [2.5, 1.6, 28.72], [-2.62, 7.39, 28.53], [5.13, 0.02, 28.54]], "relaxed_positions_A": [[-0.0, 2.96, 6.63], [4.18, 1.39, 6.98], [1.68, 0.13, 6.98], [1.84, 2.92, 6.98], [5.14, 8.9, 7.79], [2.57, 1.48, 8.36], [-1.81, 3.15, 9.29], [0.74, 1.3, 9.29], [-1.51, 8.89, 9.29], [-0.0, 2.97, 10.16], [5.14, 8.9, 10.8], [1.6, 3.03, 11.61], [-0.85, 4.32, 11.61], [-0.75, 1.55, 11.61], [2.57, 1.48, 12.56], [0.0, 2.97, 13.02], [0.97, 1.42, 13.97], [3.42, 0.13, 13.97], [3.32, 2.9, 13.97], [0.0, 0.0, 14.77], [2.57, 1.48, 15.46], [-0.75, 1.29, 16.27], [1.82, 3.16, 16.27], [1.49, 0.0, 16.27], [0.0, 2.97, 17.09], [0.0, 0.0, 17.78], [-1.6, 3.03, 18.58], [0.85, 4.32, 18.58], [0.75, 1.55, 18.58], [2.57, 1.48, 19.53], [0.0, 2.97, 19.99], [4.17, 1.42, 20.94], [1.72, 0.13, 20.94], [1.82, 2.9, 20.94], [-5.14, 8.9, 21.72], [2.55, 1.48, 22.43], [8.44, 3.15, 23.29], [0.72, 1.32, 23.22], [3.65, 0.01, 23.29], [0.01, 2.95, 24.23], [10.27, -0.0, 24.69], [1.68, 2.97, 25.45], [-0.87, 4.45, 25.59], [-0.7, 1.49, 25.58], [2.53, 1.41, 26.27], [-2.57, 7.41, 6.63], [1.61, 5.84, 6.98], [-0.89, 4.58, 6.98], [-0.73, 7.37, 6.98], [7.71, 4.45, 7.79], [-0.0, 5.93, 8.36], [-4.38, 7.6, 9.29], [-1.83, 5.75, 9.29], [1.06, 4.44, 9.29], [-2.57, 7.42, 10.16], [7.71, 4.45, 10.8], [-0.97, 7.48, 11.61], [-3.42, 8.77, 11.61], [-3.32, 6.0, 11.61], [0.0, 5.93, 12.56], [-2.57, 7.42, 13.02], [-1.6, 5.87, 13.97], [0.85, 4.58, 13.97], [0.75, 7.35, 13.97], [-2.57, 4.45, 14.77], [0.0, 5.93, 15.46], [6.96, 5.74, 16.27], [-0.75, 7.61, 16.27], [-1.08, 4.45, 16.27], [-2.57, 7.42, 17.09], [-2.57, 4.45, 17.78], [-4.17, 7.48, 18.58], [-1.72, 8.77, 18.58], [-1.82, 6.0, 18.58], [0.0, 5.93, 19.53], [-2.57, 7.42, 19.99], [1.6, 5.87, 20.94], [-0.85, 4.58, 20.94], [-0.75, 7.35, 20.94], [7.69, 4.44, 21.77], [-0.0, 5.93, 22.16], [-4.35, 7.61, 23.21], [-1.69, 5.77, 23.31], [0.99, 4.55, 23.31], [-2.59, 7.41, 24.23], [7.68, 4.42, 24.83], [-0.85, 7.42, 25.59], [-3.49, 8.75, 25.57], [-3.4, 5.95, 25.45], [-0.0, 5.93, 24.6], [5.14, 2.96, 6.63], [9.32, 1.39, 6.98], [6.82, 0.13, 6.98], [6.98, 2.92, 6.98], [-0.0, 8.9, 7.79], [7.71, 1.48, 8.36], [3.32, 3.15, 9.29], [5.88, 1.3, 9.29], [3.63, 8.89, 9.29], [5.14, 2.97, 10.16], [0.0, 8.9, 10.8], [6.74, 3.03, 11.61], [4.28, 4.32, 11.61], [4.39, 1.55, 11.61], [7.71, 1.48, 12.56], [5.14, 2.97, 13.02], [6.11, 1.42, 13.97], [8.56, 0.13, 13.97], [8.45, 2.9, 13.97], [5.14, 0.0, 14.77], [7.71, 1.48, 15.46], [4.39, 1.29, 16.27], [6.96, 3.16, 16.27], [6.63, 0.0, 16.27], [5.14, 2.97, 17.09], [5.14, 0.0, 17.78], [3.54, 3.03, 18.58], [5.99, 4.32, 18.58], [5.88, 1.55, 18.58], [7.71, 1.48, 19.53], [5.14, 2.97, 19.99], [9.31, 1.42, 20.94], [6.85, 0.13, 20.94], [6.96, 2.9, 20.94], [5.13, 0.02, 21.78], [7.72, 1.47, 22.43], [3.31, 3.17, 23.24], [5.88, 1.28, 23.24], [3.63, 8.86, 23.22], [5.14, 2.96, 24.16], [5.12, 0.03, 24.83], [6.71, 3.02, 25.63], [4.3, 4.3, 25.64], [4.39, 1.56, 25.63], [7.77, 1.49, 26.27], [2.57, 7.41, 6.63], [6.75, 5.84, 6.98], [4.25, 4.58, 6.98], [4.41, 7.37, 6.98], [2.57, 4.45, 7.79], [5.14, 5.93, 8.36], [0.76, 7.6, 9.29], [3.31, 5.75, 9.29], [6.2, 4.44, 9.29], [2.57, 7.42, 10.16], [2.57, 4.45, 10.8], [4.17, 7.48, 11.61], [1.72, 8.77, 11.61], [1.82, 6.0, 11.61], [5.14, 5.93, 12.56], [2.57, 7.42, 13.02], [3.54, 5.87, 13.97], [5.99, 4.58, 13.97], [5.88, 7.35, 13.97], [2.57, 4.45, 14.77], [5.14, 5.93, 15.46], [1.82, 5.74, 16.27], [4.39, 7.61, 16.27], [4.06, 4.45, 16.27], [2.57, 7.42, 17.09], [2.57, 4.45, 17.78], [0.97, 7.48, 18.58], [3.42, 8.77, 18.58], [3.32, 6.0, 18.58], [5.14, 5.93, 19.53], [2.57, 7.42, 19.99], [6.74, 5.87, 20.94], [4.28, 4.58, 20.94], [4.39, 7.35, 20.94], [2.59, 4.44, 21.78], [5.14, 5.95, 22.43], [0.7, 7.48, 23.32], [3.32, 5.73, 23.29], [6.23, 4.45, 23.24], [2.58, 7.43, 24.23], [2.6, 4.44, 24.83], [4.19, 7.54, 25.58], [1.72, 8.87, 25.45], [1.71, 5.91, 25.59], [5.1, 5.99, 26.27], [8.55, 3.0, 38.24], [5.99, 7.43, 38.01], [5.99, 4.5, 38.01], [-1.75, 5.96, 38.01], [-0.01, 5.96, 35.69], [7.71, 4.44, 35.71], [-2.56, 7.48, 35.71], [-0.05, 2.99, 35.71], [6.84, 5.96, 33.3], [9.41, 1.51, 33.3], [-0.87, 4.47, 33.3], [6.84, 2.99, 33.3], [8.56, 3.03, 30.91], [5.98, 7.5, 30.92], [5.97, 4.39, 30.92], [-1.68, 5.96, 30.82], [-0.03, 5.93, 27.82], [7.67, 4.47, 28.58], [7.6, 1.39, 28.76], [0.0, 2.98, 28.58], [3.41, 5.97, 38.24], [5.99, 1.49, 38.01], [0.85, 7.46, 38.01], [3.38, 8.93, 38.01], [5.12, 8.93, 35.69], [2.57, 7.41, 35.71], [7.71, 1.55, 35.71], [5.09, 5.96, 35.71], [1.7, 8.92, 33.3], [4.27, 4.47, 33.3], [4.27, 7.44, 33.3], [1.7, 5.96, 33.3], [3.37, 5.95, 30.92], [5.92, 1.55, 30.92], [0.81, 7.38, 30.83], [3.46, 8.9, 30.93], [10.25, -0.0, 28.24], [2.53, 7.45, 28.58], [2.56, 4.46, 28.59], [5.27, 5.92, 28.76], [3.41, 0.04, 38.24], [0.85, 4.46, 38.01], [0.85, 1.53, 38.01], [3.38, 3.0, 38.01], [5.12, 2.99, 35.69], [2.57, 1.48, 35.71], [2.58, 4.51, 35.71], [-0.05, 8.93, 35.71], [1.7, 2.99, 33.3], [-0.87, 7.44, 33.3], [4.27, 1.51, 33.3], [-3.44, 8.92, 33.3], [-1.7, 8.9, 30.91], [0.81, 4.51, 30.82], [0.79, 1.47, 30.92], [3.49, 3.02, 30.91], [5.12, 2.96, 27.87], [2.49, 1.64, 28.76], [-2.59, 7.42, 28.57], [5.14, 0.02, 28.59]], "largest_force_eV_per_A": 0.06}, "notes_on_the_results": {"warnings": ["The joined cell has rearranged, moving an atom of Mg in Mg₄Nb₂O₉ by 1.9 Å, and another search could end elsewhere.", "Alone, the slab of Mg₄Nb₂O₉ has rearranged, moving an atom of Mg by 1.6 Å, much as in the joined cell. Its bare levels are that slab's, and the work is measured against it."]}, "run_times": ["structure search with the learned potential PET-MAD and D3 (240 atoms): 428 s on 16 vCPUs (AMD EPYC).", "r²SCAN+rVV10 potentials and edges of a bulk crystal in our DFT code (30 atoms): 8 s on 16 vCPUs (AMD EPYC).", "HSE06 band edges of a bulk crystal in our DFT code (30 atoms): 11 s on 60 vCPUs (AMD EPYC).", "r²SCAN+rVV10 relaxation of a slab in our DFT code, 3 runs (60 to 240 atoms): 80 to 1,473 s each on 16 vCPUs (Intel Xeon).", "r²SCAN+rVV10 single point of a slab in our DFT code (240 atoms): 436 s on 60 vCPUs (Intel Xeon).", "r²SCAN+rVV10 single point of a slab in our DFT code, 2 runs (60 to 180 atoms): 77 to 224 s each on 16 vCPUs (AMD EPYC)."]}